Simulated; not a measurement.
{"series": "Adsorption of the chlorosilanes on bare rutile GeO₂(110)", "what_changes": "the number of Cl", "about": "These values are gathered from the members' own records, and the series may have further members that aren't given here. A pair of members is compared in the methods that have both. The methods disagree on it if two put it in opposite orders, each by more than any stated margin, and it's otherwise too close to tell if one is within that margin. Signs are counted likewise. A percentage is null where the mean size is within the margin. Agreement between methods doesn't show that they're right.", "quantities": [{"quantity": "adsorption energy, in eV", "methods_and_checks": ["Plane-wave PAW DFT, with one adsorbate in a periodic slab's cell. A learned potential proposed the poses, r²SCAN+rVV10 relaxed the best, and the other functionals took its lowest structure, which they relaxed again on metals and left as it was elsewhere, so another form may be lower in them. Each value is for the lowest structure found in which the adsorbate stays whole, counted from the clean slab and the free adsorbate, and is negative for binding. A member that reacted in every start, or in effect in its lowest structure, is missing. Reactions weren't searched for and no barrier was calculated, so a member with no remark on a lower product may be only metastable too. Members can also differ in their cell, as each one's coverage shows, and unlike surfaces in their slab's thickness and in how fully they're ended."], "members": [{"member": "SiH4", "note": "0.9 per nm²; H partly bonded to the surface's Ge at 2.02 Å; the search also met a lower product of a reaction, at -1.92 eV in r²SCAN+rVV10; its class is unchecked against measurements", "r²SCAN+rVV10": -0.52, "rev-vdW-DF2": -0.43, "RPBE-D3": -0.36, "HSE06-D3": -0.57, "ωB97M-V": -0.54}, {"member": "SiH2Cl2", "note": "0.9 per nm²; Cl partly bonded to the surface's Ge at 2.91 Å; the search also met a lower product of a reaction, at -1.20 eV in r²SCAN+rVV10; that product may have a partly filled band, so its energy may depend more than usual on the coverage; its class is unchecked against measurements; its own record has a doubt", "r²SCAN+rVV10": -0.85, "rev-vdW-DF2": -0.69, "RPBE-D3": -0.57, "HSE06-D3": -0.9, "ωB97M-V": -0.94}, {"member": "SiCl4", "note": "0.9 per nm²; no bond to the surface; the search also met a lower product of a reaction, at -1.95 eV in r²SCAN+rVV10; its class is unchecked against measurements", "r²SCAN+rVV10": -0.72, "rev-vdW-DF2": -0.58, "RPBE-D3": -0.5, "HSE06-D3": -0.81, "ωB97M-V": -0.81}], "agreement": {"margin": 0.05, "all methods": {"on_each_member's_sign": {"agree": 3, "disagree": 0}, "on_each_pair's_order": {"agree": 3, "disagree": 0}}, "rev-vdW-DF2 against r²SCAN+rVV10": {"on_each_member's_sign": {"agree": 3, "disagree": 0}, "on_each_pair's_order": {"agree": 3, "disagree": 0}, "mean_difference": 0.13, "mean_absolute_difference_as_percent_of_the_mean_size": 18.7, "mean_absolute_difference_in_changes_between_members_as_percent_of_their_mean_size": 21.2}, "RPBE-D3 against r²SCAN+rVV10": {"on_each_member's_sign": {"agree": 3, "disagree": 0}, "on_each_pair's_order": {"agree": 3, "disagree": 0}, "mean_difference": 0.22, "mean_absolute_difference_as_percent_of_the_mean_size": 31.6, "mean_absolute_difference_in_changes_between_members_as_percent_of_their_mean_size": 36.4}, "HSE06-D3 against r²SCAN+rVV10": {"on_each_member's_sign": {"agree": 3, "disagree": 0}, "on_each_pair's_order": {"agree": 3, "disagree": 0}, "mean_difference": -0.0633, "mean_absolute_difference_as_percent_of_the_mean_size": 9.1, "mean_absolute_difference_in_changes_between_members_as_percent_of_their_mean_size": 12.1}, "ωB97M-V against r²SCAN+rVV10": {"on_each_member's_sign": {"agree": 3, "disagree": 0}, "on_each_pair's_order": {"agree": 3, "disagree": 0}, "mean_difference": -0.0667, "mean_absolute_difference_as_percent_of_the_mean_size": 9.6, "mean_absolute_difference_in_changes_between_members_as_percent_of_their_mean_size": 21.2}}}]}